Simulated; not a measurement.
{"formula": "RbBa3SbO6", "space_group": "R-3c", "property": "Bader charges", "method": {"name": "r²SCAN, with Bader's analysis of the density", "program": "our DFT code", "known_error": "In our tests on over 100 crystals, our DFT code's and VASP's mean charges of an element differed by 0.01 e in the median, and by about 0.3 e at most, in perchlorates, where our DFT code's match a calculation with all the electrons."}, "notes": ["A Bader charge is not an oxidation state: in a salt it's usually smaller, and in an alloy it also counts how the atoms share the space.", "Our own script averages the atoms' charges, and gives any maximum of the density on a bond between two like atoms of a non-metal or metalloid to those atoms.", "The values leave out spin–orbit coupling.", "The remaining notes are on the crystal's structure and ground state.", "The gap in r²SCAN is typically 20 to 30% too narrow, by our tests."], "values": {"mean_charges_e": {"Rb": 0.79, "Ba": 1.56, "Sb": 2.87, "O": -1.39}, "mean_basin_volumes_Å3": {"Rb": 22.9, "Ba": 24.7, "Sb": 9.3, "O": 15.2}}, "structure": {"cell": {"a": 10.171, "c": 13.217}, "sites": [["Rb", "6a", 0, 0, 0.25], ["Ba", "18e", 0.3572, 0, 0.25], ["Sb", "6b", 0, 0, 0], ["O", "36f", 0.0197, 0.1745, 0.4134]], "relaxed_in": "r²SCAN", "starting_structure": "a guess, made by putting other elements into another crystal's structure, and relaxing or resizing it with learned potentials"}, "ground_state": {"method": "r²SCAN", "program": "our DFT code", "energy_above_hull_meV_per_atom": 0, "magnetic_order": "none"}, "run_times": {"this_property": ["Our DFT code, r²SCAN single point with Bader charges (22 atoms, 108 k-points): 29 s on 4 vCPUs (Intel Xeon)."]}}